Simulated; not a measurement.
{"reaction": "TiI4 + SiH2Cl2 → Ti(SiHCl2)I3 + HI", "what": "Silylation in the gas: the SiHCl2 of SiH2Cl2 takes the place of I on Ti, and that leaves with its H.", "about": "One reaction of two uncharged molecules in the gas. The first is a precursor for atomic layer or chemical vapour deposition, a fragment of one or the product of its earlier exchanges, and the other a co-reactant, etchant, by-product or radical that it may meet. Such reactions run where doses overlap, and are only analogues of those on a surface. The reaction was listed by rule, so the same pair may react faster in another way, and its molecules may never have been made. Each is taken as a monomer, though some, such as BH3 and many of Al's, dimerise. Formulas show which atoms are joined, and no multiple bonds.", "method": {"program": "PySCF 2.15.1, in Gaussian basis sets with density fitting. Elements beyond Kr have scalar-relativistic core potentials, and lighter ones no relativity.", "search": "The learned potential OrbMol-v2 searched each molecule's shapes, conformers and spins. It sought the path from random guesses with the bonds half made, and by drawing the free molecules together, and followed each saddle down on both sides. Isomers of one complex are taken to interconvert freely.", "structures": "The lowest few forms of each molecule and the lowest path's saddles were relaxed in ωB97X-D3(BJ), in def2-TZVP with def2-SVP on C and H. So were that path's intermediates, and the reactants' complex and the deepest one where the potential binds them by over 34 kJ/mol, in one whole spin. That functional also gave the harmonic vibrations (by finite differences), the dipoles, the Mayer bond orders and the Hirshfeld charges, whose free atoms are spherical, spin-restricted Hartree–Fock ones.", "energies": "Single points on those structures in def2-TZVPD, with no counterpoise correction. ωB97M-V is the main method, and each molecule has the spin that is lowest in it. Open shells are unrestricted, and so is a singlet saddle, pair's complex or molecule with a partly filled d shell, where ωB97X-D3(BJ) finds that lower. Those states were tested for stability only in that functional, from which the others start. The d⁰ molecules of Cr, Ru and Os were tested too, unless a doubt says otherwise, but are taken as open shells only where all four functionals prefer that by 8 kJ/mol or more, since exact exchange favours it. Other singlet molecules are restricted and untested. r²SCAN has no exact exchange, and usually puts barriers too low. Spin–orbit coupling is left out, but for the levels of free O, OH and halogen atoms, which are from separate first-order PBE0 runs in our DFT code.", "CCSD(T)": "On restricted Hartree–Fock orbitals with a frozen core, in def2-TZVPP, plus MP2's change on going to def2-QZVPP. It isn't extrapolated to a complete basis. Transition metals' outer s and p shells, and the d shells of Ga to Br and In to I, are correlated in these valence bases with no counterpoise correction, which overbinds their saddles and complexes (by up to 26 kJ/mol, or 39%, in a few tests in MP2).", "thermal_terms": "Ideal gases at 1 bar, of rigid rotors with unscaled harmonic vibrations, each in one conformer. The entropy of modes under about 100 cm⁻¹ is damped by Grimme's formula. All the methods share these terms.", "rates": "Transition-state theory from the free reactants over each saddle, with Eckart's tunnelling. That is in series with their meeting, as hard spheres 5 Å across, and with the products' parting, by detailed balance with such a meeting (or for a single product, with its falling apart at kT/h). They're forward rates, in the limit of high pressure, with any complex in a steady state. An error of 10 kJ/mol changes one eightfold at 300 °C. The shared entropies' error can be tenfold too, and isn't in the spread."}, "known_errors": ["Against measurements on small molecules, ωB97M-V missed three of our five marks. Its reaction enthalpies are off by 7 kJ/mol on average (8%) in 27 cases with no transition metal, which passed, and by 20 (24%) in 14 with one, which missed. Its 16 rates of abstraction are off threefold on average, which passed. Its 12 other rates are off twentyfold, and their changes between like cases by 106%, which missed. The worst are its only two of transition metals: Ti(NMe2)4 with NH3 is ten million times too slow, for no known reason, and Fe(CO)4 with H2, which changes spin, 20,000 times too fast. Its 20 activation energies are off by 7 kJ/mol (42%), which missed. In that order CCSD(T), which lacks that Ti case, is off by 6%, 16%, elevenfold, eightfold and 21%. Four more cases have no calculated rate. Nearly all the rates are of silanes and germanes, and none is of Mo, W, Ru, Rh or Ir, nor of an exchange between centres, a silylation, an addition to an oxo or a transfer of O.", "In 47 random cases with a rate, most of them small, a separate search from other random starts gave one over ten times higher in 1 (2%), by 300,000 times, and over ten times lower in 2.", "DFT refines only the potential's lowest saddle for a stage, unless that fails. "], "molecules": {"TiI4": {"spin": "singlet", "reacting_bonds": ["Ti–I 2.49 Å, order 1.33"], "dipole_D": 0.0, "symmetry_number": 12}, "SiH2Cl2": {"spin": "singlet", "reacting_bonds": ["H–Si 1.47 Å, order 0.94"], "dipole_D": 1.23, "symmetry_number": 2}, "Ti(SiHCl2)I3": {"spin": "singlet", "reacting_bonds": ["Ti–Si 2.49 Å, order 0.91"], "dipole_D": 2.04, "symmetry_number": 1}, "HI": {"spin": "singlet", "reacting_bonds": ["H–I 1.61 Å, order 0.99"], "dipole_D": 0.51, "symmetry_number": 1}}, "reaction_enthalpy_at_298_K_kJ_mol": {"ωB97M-V": 134.3, "PBE0-D3(BJ)": 144.8, "r²SCAN-D4": 164.4, "CCSD(T)": 157.8, "range": "30.1 kJ/mol, 20% of their mean size", "signs": "agree"}, "of_which_zero_point_kJ_mol": -8.0, "reaction_entropy_at_298_K_J_mol_K": -0.1, "ωB97M-V_reaction_free_energy_at_1_bar_kJ_mol": {"100 °C": 134.9, "200 °C": 135.6, "300 °C": 136.2, "400 °C": 136.9}, "paths": [{"whole_spin": "singlet", "tries": 192, "path": "The lowest found. A lower one may exist.", "stages": [{"saddle_between": "the reactants' complex and the products' complex, by descents in DFT", "imaginary_mode_cm-1": "456i", "enthalpy_over_the_free_reactants_at_298_K_kJ_mol": {"ωB97M-V": 183.4, "PBE0-D3(BJ)": 171.1, "r²SCAN-D4": 196.9, "CCSD(T)": 197.4, "range": "26.3 kJ/mol, 14% of their mean size", "signs": "agree"}, "of_which_zero_point_kJ_mol": -6.0, "entropy_at_298_K_J_mol_K": -142.6, "parting": ["Ti–I 2.93 Å, order 0.52", "H–Si 2.25 Å, order 0.05"], "forming": ["Ti–Si 2.59 Å, order 0.82", "H–I 1.65 Å, order 0.77"], "other_bonds_between_the_two": ["Ti–H 2.22 Å, order 0.13", "I–Si 3.12 Å, order 0.14"], "charge_on_the_first_reactants_atoms_e": 0.1, "structure_Å": "Ti 0.00 0.00 0.00; I -0.09 2.17 1.97; I 0.82 -1.68 1.66; I 1.40 1.63 -1.40; I -0.86 -1.44 -1.88; Cl -3.56 1.04 -0.61; Si -2.51 -0.33 0.52; H -3.07 -1.67 0.29; H -1.28 1.48 1.05; Cl -3.03 0.03 2.50"}]}], "rates": {"°C": [100, 200, 300, 400], "log10_rate_constant_cm3_per_molecule_and_s": {"ωB97M-V": [-39.6, -34.1, -30.5, -28.0], "PBE0-D3(BJ)": [-37.9, -32.8, -29.4, -27.0], "r²SCAN-D4": [-41.5, -35.6, -31.8, -29.0], "CCSD(T)": [-41.6, -35.7, -31.8, -29.1], "range": [3.7, 2.9, 2.4, 2.1]}, "ωB97M-V_log10_chance_per_collision": [-30.0, -24.6, -21.0, -18.5], "ωB97M-V_limited_at_300_°C_by": "a saddle", "ωB97M-V_tunnelling_factor_at_the_highest_saddle": [1.1, 1.1, 1.1, 1.0]}, "notes_on_the_results": {"doubts": ["TiI4 didn't converge in PW6B95-D3(BJ)."]}, "run_times": ["search over shapes, conformers and spins, with the learned potential OrbMol-v2, 4 runs (2 to 8 atoms): 7 to 27 s each on 4 vCPUs (AMD EPYC, Intel Xeon).", "ωB97X-D3(BJ) relaxations and vibrations, and single points in four functionals, in PySCF (5 atoms): 1,523 s on 8 vCPUs (Intel Xeon).", "ωB97X-D3(BJ) relaxations and vibrations, and single points in four functionals, in PySCF, 2 runs (2 to 5 atoms): 11 to 66 s each on 4 vCPUs (AMD EPYC).", "ωB97X-D3(BJ) relaxations and vibrations, and single points in four functionals, in PySCF (8 atoms): 682 s on 16 vCPUs (AMD EPYC).", "search for a reaction's path, with the learned potential OrbMol-v2, 2 runs (10 atoms): 165 to 392 s each on 16 vCPUs (AMD EPYC).", "ωB97X-D3(BJ) saddle search and vibrations, and single points in four functionals, in PySCF (10 atoms): 4,710 s on 16 vCPUs (AMD EPYC).", "CCSD(T) in a triple-zeta basis, and MP2 in that and a quadruple-zeta one, in PySCF, 2 runs (8 to 10 atoms): 4,309 to 10,337 s each on 32 vCPUs (AMD EPYC).", "CCSD(T) in a triple-zeta basis, and MP2 in that and a quadruple-zeta one, in PySCF (5 atoms): 2,501 s on 16 vCPUs (AMD EPYC).", "CCSD(T) in a triple-zeta basis, and MP2 in that and a quadruple-zeta one, in PySCF, 2 runs (2 to 5 atoms): 5 to 63 s each on 4 vCPUs (AMD EPYC)."]}